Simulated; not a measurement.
{"series": "Wet etching of Ge(OH)₃–OSiH₃ by F⁻", "what_changes": "the number of explicit waters", "about": "These values are gathered from the members' own records, and the series may have further members that aren't given here. A pair of members is compared in the methods that have both. The methods disagree on it if two put it in opposite orders, each by more than any stated margin, and it's otherwise too close to tell if one is within that margin. Signs are counted likewise. A percentage is null where the mean size is within the margin. Agreement between methods doesn't show that they're right.", "quantities": [{"quantity": "the free-energy barrier at 25 °C, in kJ/mol, as the largest rise from the separate reactants, their complex or an intermediate", "methods_and_checks": ["Each cluster is a free molecule, whose name gives the bond that breaks after a dash, or as atoms 1 and 2 of its SMILES, and one step's rate isn't a film's etch rate. The functionals' values are def2-TZVPD single points by PySCF 2.15.1, in SMD water unless another continuum is named, on B3LYP-D4's structures, which a learned potential proposed, and with B3LYP-D4's vibrations. Any CCSD(T) is Psi4 1.11's DLPNO, with MP2's correction to the basis limit and ωB97M-V's solvation. The separate reactants are the cluster alone, and the etchant with its waters, each at 1 mol/L but for water, which is pure. Every method's barrier is along the path whose top is the lowest found by ωB97M-V, though it may start from a minimum beside that path, and every method's highest free energy is on that same path, which needn't be the lowest by the other methods. These calculations missed their check against measurements. ωB97M-V's barriers are 13 kJ/mol (17%) off on average for molecules in water, and order 49 of 53 clearly different pairs rightly, but its differences are about as far off as the measured ones are large. Against films' etch rates it's 27 kJ/mol (30%) off for Si, Ge and their compounds, and 44 (54%) too low for metals' oxides. It orders only 24 of 35 clear pairs of films rightly, and wrongly makes nitride faster than silica in dilute HF, and Ge slower than Si in H₂O₂.", {"for": ["no further water molecules", "1 further water molecule"], "about": "The continuum alone hydrates a small ion too weakly, so with few waters the separate reactants lie too high, by tens of kJ/mol where there are none, and the levels above them are too low. The barrier can still be much higher, with so little water to carry a proton or hydrate the group that leaves."}], "members": [{"member": "no further water molecules", "note": "Associative.", "ωB97M-V": 72.5, "PBE0-D3(BJ)": 64.3, "r²SCAN-D4": 67.8, "LC-ωPBE-D3(BJ)": 71.8, "CCSD(T)": 63.4, "ωB97M-V in C-PCM": 71.1}, {"member": "1 further water molecule", "note": "Associative.", "ωB97M-V": 61.1, "PBE0-D3(BJ)": 50.7, "r²SCAN-D4": 53.1, "LC-ωPBE-D3(BJ)": 61.2, "CCSD(T)": 52.5, "ωB97M-V in C-PCM": 54.0}, {"member": "2 further water molecules", "note": "Associative.", "ωB97M-V": 57.1, "PBE0-D3(BJ)": 47.0, "r²SCAN-D4": 47.4, "LC-ωPBE-D3(BJ)": 55.9, "CCSD(T)": 50.6, "ωB97M-V in C-PCM": 53.6}, {"member": "3 further water molecules", "note": "Associative.", "ωB97M-V": 54.3, "PBE0-D3(BJ)": 52.3, "r²SCAN-D4": 42.9, "LC-ωPBE-D3(BJ)": 63.3, "CCSD(T)": 59.9, "ωB97M-V in C-PCM": 52.5}, {"member": "4 further water molecules", "note": "Associative.", "ωB97M-V": 71.4, "PBE0-D3(BJ)": 67.8, "r²SCAN-D4": 55.7, "LC-ωPBE-D3(BJ)": 80.4, "ωB97M-V in C-PCM": 56.0}, {"member": "6 further water molecules", "note": "Associative.", "ωB97M-V": 68.6, "PBE0-D3(BJ)": 60.9, "r²SCAN-D4": 51.9, "LC-ωPBE-D3(BJ)": 77.5, "ωB97M-V in C-PCM": 56.0}], "agreement": {"margin": 4.0, "all methods": {"on_each_member's_sign": {"agree": 6, "disagree": 0}, "on_each_pair's_order": {"agree": 2, "disagree": 4, "too_close_to_tell": 9}}, "PBE0-D3(BJ) against ωB97M-V": {"on_each_member's_sign": {"agree": 6, "disagree": 0}, "on_each_pair's_order": {"agree": 9, "disagree": 0, "too_close_to_tell": 6}, "mean_difference": -7.0, "mean_absolute_difference_as_percent_of_the_mean_size": 10.9, "mean_absolute_difference_in_changes_between_members_as_percent_of_their_mean_size": 43.8}, "r²SCAN-D4 against ωB97M-V": {"on_each_member's_sign": {"agree": 6, "disagree": 0}, "on_each_pair's_order": {"agree": 8, "disagree": 0, "too_close_to_tell": 7}, "mean_difference": -11.0, "mean_absolute_difference_as_percent_of_the_mean_size": 17.2, "mean_absolute_difference_in_changes_between_members_as_percent_of_their_mean_size": 60.0}, "LC-ωPBE-D3(BJ) against ωB97M-V": {"on_each_member's_sign": {"agree": 6, "disagree": 0}, "on_each_pair's_order": {"agree": 9, "disagree": 0, "too_close_to_tell": 6}, "mean_difference": 4.18, "mean_absolute_difference_as_percent_of_the_mean_size": 7.5, "mean_absolute_difference_in_changes_between_members_as_percent_of_their_mean_size": 62.9}, "ωB97M-V in C-PCM against ωB97M-V": {"on_each_member's_sign": {"agree": 6, "disagree": 0}, "on_each_pair's_order": {"agree": 3, "disagree": 0, "too_close_to_tell": 12}, "mean_difference": -6.97, "mean_absolute_difference_as_percent_of_the_mean_size": 10.9, "mean_absolute_difference_in_changes_between_members_as_percent_of_their_mean_size": 75.0}, "CCSD(T) against ωB97M-V": {"on_each_member's_sign": {"agree": 4, "disagree": 0}, "on_each_pair's_order": {"agree": 2, "disagree": 1, "too_close_to_tell": 3}, "mean_difference": -4.65, "mean_absolute_difference_as_percent_of_the_mean_size": 12.2, "mean_absolute_difference_in_changes_between_members_as_percent_of_their_mean_size": 78.8}}}, {"quantity": "the path's highest free energy above the separate reactants at 25 °C, in kJ/mol", "methods_and_checks": ["Each cluster is a free molecule, whose name gives the bond that breaks after a dash, or as atoms 1 and 2 of its SMILES, and one step's rate isn't a film's etch rate. The functionals' values are def2-TZVPD single points by PySCF 2.15.1, in SMD water unless another continuum is named, on B3LYP-D4's structures, which a learned potential proposed, and with B3LYP-D4's vibrations. Any CCSD(T) is Psi4 1.11's DLPNO, with MP2's correction to the basis limit and ωB97M-V's solvation. The separate reactants are the cluster alone, and the etchant with its waters, each at 1 mol/L but for water, which is pure. Every method's barrier is along the path whose top is the lowest found by ωB97M-V, though it may start from a minimum beside that path, and every method's highest free energy is on that same path, which needn't be the lowest by the other methods. These calculations missed their check against measurements. ωB97M-V's barriers are 13 kJ/mol (17%) off on average for molecules in water, and order 49 of 53 clearly different pairs rightly, but its differences are about as far off as the measured ones are large. Against films' etch rates it's 27 kJ/mol (30%) off for Si, Ge and their compounds, and 44 (54%) too low for metals' oxides. It orders only 24 of 35 clear pairs of films rightly, and wrongly makes nitride faster than silica in dilute HF, and Ge slower than Si in H₂O₂.", {"for": ["no further water molecules", "1 further water molecule"], "about": "The continuum alone hydrates a small ion too weakly, so with few waters the separate reactants lie too high, by tens of kJ/mol where there are none, and the levels above them are too low. The barrier can still be much higher, with so little water to carry a proton or hydrate the group that leaves."}], "members": [{"member": "no further water molecules", "ωB97M-V": -4.6, "PBE0-D3(BJ)": -6.9, "r²SCAN-D4": -19.8, "LC-ωPBE-D3(BJ)": 5.6, "CCSD(T)": -6.4, "ωB97M-V in C-PCM": -7.9}, {"member": "1 further water molecule", "ωB97M-V": 22.2, "PBE0-D3(BJ)": 19.9, "r²SCAN-D4": 8.4, "LC-ωPBE-D3(BJ)": 32.5, "CCSD(T)": 22.1, "ωB97M-V in C-PCM": 11.1}, {"member": "2 further water molecules", "ωB97M-V": 43.9, "PBE0-D3(BJ)": 41.7, "r²SCAN-D4": 29.0, "LC-ωPBE-D3(BJ)": 53.6, "CCSD(T)": 47.7, "ωB97M-V in C-PCM": 31.2}, {"member": "3 further water molecules", "ωB97M-V": 54.3, "PBE0-D3(BJ)": 52.3, "r²SCAN-D4": 40.8, "LC-ωPBE-D3(BJ)": 63.3, "CCSD(T)": 59.9, "ωB97M-V in C-PCM": 42.7}, {"member": "4 further water molecules", "ωB97M-V": 71.4, "PBE0-D3(BJ)": 67.8, "r²SCAN-D4": 55.7, "LC-ωPBE-D3(BJ)": 80.4, "ωB97M-V in C-PCM": 56.0}, {"member": "6 further water molecules", "ωB97M-V": 68.6, "PBE0-D3(BJ)": 60.9, "r²SCAN-D4": 51.9, "LC-ωPBE-D3(BJ)": 77.5, "ωB97M-V in C-PCM": 53.3}], "agreement": {"margin": 4.0, "all methods": {"on_each_member's_sign": {"agree": 5, "disagree": 1}, "on_each_pair's_order": {"agree": 14, "disagree": 0, "too_close_to_tell": 1}}, "PBE0-D3(BJ) against ωB97M-V": {"on_each_member's_sign": {"agree": 6, "disagree": 0}, "on_each_pair's_order": {"agree": 14, "disagree": 0, "too_close_to_tell": 1}, "mean_difference": -3.35, "mean_absolute_difference_as_percent_of_the_mean_size": 7.6, "mean_absolute_difference_in_changes_between_members_as_percent_of_their_mean_size": 6.2}, "r²SCAN-D4 against ωB97M-V": {"on_each_member's_sign": {"agree": 6, "disagree": 0}, "on_each_pair's_order": {"agree": 14, "disagree": 0, "too_close_to_tell": 1}, "mean_difference": -15.0, "mean_absolute_difference_as_percent_of_the_mean_size": 33.9, "mean_absolute_difference_in_changes_between_members_as_percent_of_their_mean_size": 4.2}, "LC-ωPBE-D3(BJ) against ωB97M-V": {"on_each_member's_sign": {"agree": 5, "disagree": 1}, "on_each_pair's_order": {"agree": 14, "disagree": 0, "too_close_to_tell": 1}, "mean_difference": 9.52, "mean_absolute_difference_as_percent_of_the_mean_size": 21.5, "mean_absolute_difference_in_changes_between_members_as_percent_of_their_mean_size": 2.1}, "ωB97M-V in C-PCM against ωB97M-V": {"on_each_member's_sign": {"agree": 6, "disagree": 0}, "on_each_pair's_order": {"agree": 14, "disagree": 0, "too_close_to_tell": 1}, "mean_difference": -11.6, "mean_absolute_difference_as_percent_of_the_mean_size": 26.2, "mean_absolute_difference_in_changes_between_members_as_percent_of_their_mean_size": 14.0}, "CCSD(T) against ωB97M-V": {"on_each_member's_sign": {"agree": 4, "disagree": 0}, "on_each_pair's_order": {"agree": 6, "disagree": 0}, "mean_difference": 1.88, "mean_absolute_difference_as_percent_of_the_mean_size": 9.0, "mean_absolute_difference_in_changes_between_members_as_percent_of_their_mean_size": 13.2}}}]}